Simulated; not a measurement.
{"formula": "SrW6S8", "space_group": "R-3", "property": "orbital make-up of the electronic states", "method": {"name": "r²SCAN, with Löwdin's projections of the states", "program": "our DFT code", "known_error": "In our tests on 61 crystals, our DFT code and VASP agreed within 0.05 eV on a centre and 1 point on a share nine times in ten, but another choice of orbitals often changes a share by 10 to 60% of itself, and typically moves a centre by 0.1 eV, or by 0.3 for an early metal's d and 0.7 for a metal's p."}, "notes": ["Our DFT code projects the states on free atoms' orbitals, made orthogonal by Löwdin's method, and our own script averages over energy, so counts and shares are approximate.", "A shell's centre is the mean energy of the middle 80% of its filled states, over all its element's atoms, and its marks are the means around their 10% and 90% points. Its count includes its share of the bonds, so a formally empty shell has one too.", "Energies are from the Fermi level, and states are counted down to −17 eV. A shell may have gaps between its marks, so its centre is a mean and needn't be a level. Weight in a distant band can pull a mark far out, and the centre too.", "Densities of states are of both spins, and are converged to about 5%, except beside narrow peaks and in dips. Those at the Fermi level are averaged over about 0.1 eV, so beside a steep edge they take in its tail.", "The rest of the states lies in shells that aren't named, such as most elements' outer s, or in no orbital, as between the atoms. Most metals' empty p shells aren't projected on, so their neighbours' counts and shares take in part of that weight.", "The empty d shell of Sr is projected on for the shares, and not for the counts.", "The d shell of Sr is wide enough to take in part of the neighbours' states, so its weight at the Fermi level can be too high.", "These states are calculated without spin–orbit coupling, which would split W 5d."], "structure": {"cell": {"a": 9.292, "c": 11.592}, "sites": [["Sr", "3a", 0, 0, 0], ["W", "18f", 0.0139, 0.1715, 0.4044], ["S", "6c", 0, 0, 0.2447], ["S", "18f", 0.0085, 0.376, 0.2508]], "relaxed_in": "r²SCAN", "starting_structure": "a guess, made by putting other elements into another crystal's structure, and relaxing or resizing it with learned potentials"}, "values": {"filled_shells": {"W 5d": {"electrons_per_atom": 5.0, "centre_eV": -2.83, "lower_mark_eV": -7.5, "upper_mark_eV": -0.4}, "S 3p": {"electrons_per_atom": 4.6, "centre_eV": -4.1, "lower_mark_eV": -6.3, "upper_mark_eV": -1.6}}, "states_at_the_fermi_level_per_eV_per_atom": 0.6, "mean_states_per_eV_per_atom_in_ranges_from_the_fermi_level": {"−1.5 to 0 eV": 0.7, "−0.3 to 0 eV": 0.53, "0 to 0.3 eV": 0.43, "0 to 1.5 eV": 0.089}, "shares_at_the_fermi_level_percent": {"W 5d": 67, "S 3p": 26, "Sr 4d": 2, "the rest": 5}, "states_at_the_fermi_level_per_eV_per_atom_of_its_element": {"Sr 4d": 0.17, "W 5d": 1.01, "S 3p": 0.29}}, "ground_state": {"method": "r²SCAN", "program": "our DFT code", "energy_above_hull_meV_per_atom": 131, "magnetic_order": "none"}, "notes_on_the_results": {"notes": ["Within 1.5 eV of the Fermi level the density of states, per eV and atom and averaged over about 0.1 eV, is highest (0.85) at −0.45 eV. It stays above half of that from −1.53 to −0.28 eV, which reaches beyond those 1.5 eV. Within 1.5 eV of the Fermi level it is lowest (0.000) at +1.15 eV.", "The remaining notes are on the crystal's structure and ground state.", "The ground state's Fermi level lies about 0.3 eV below a gap of about 1.6 eV, with 2 holes between them for every 15 atoms.", "Spin–orbit coupling takes the ground state's density of states at the Fermi level from 0.60 to 0.45 per eV per atom."]}, "run_times": {"this_property": ["Our DFT code, r²SCAN single point with density of states, 2 runs (15 atoms, 6×6×6 k-mesh, 10×10×10 k-mesh for the density of states): 18 to 20 s each on 16 vCPUs (AMD EPYC).", "Of these, the runs added for the analysis of the shells (methods run: r²SCAN) used 4.8 vCPU-minutes.", "Of these, the runs added for the analysis of the Fermi level (methods run: r²SCAN) used 5.3 vCPU-minutes.", "A calculation may also rest on runs that weren't added for it."]}}